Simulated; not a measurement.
{"formula": "Ra2TeSe", "space_group": "R-3m", "property": "effective masses", "method": {"name": "r²SCAN+rVV10 without spin–orbit coupling or phonons, as the bare bands' conductivity masses, averaged over each edge's carriers at 300 K", "program": "The DFT code and BoltzTraP2 26.3.1", "known_error": "In our tests against HSE06 with spin–orbit coupling, r²SCAN's mean masses were 8% off for the electrons of 12 semiconductors and 13% off for the holes of nine, which were mostly too light."}, "notes": ["A carrier's mass is the harmonic mean over directions.", "The distance to the next band is the least at one k-point, among the states within 0.1 eV of the edge.", "Spin–orbit coupling on its heavy atoms can change the masses markedly.", "Spin–orbit coupling splits a degenerate valence top, and can make the holes' density-of-states mass lighter.", "Coordinates of k are in the reciprocal axes of the conventional cell.", "The remaining notes are on the crystal's structure and ground state.", "Nearly all the compounds of Ra from which the hull is built are copies of like elements' compounds, so a missing competing phase is likelier than usual.", "The gap in r²SCAN+rVV10 is typically 20 to 30% too narrow, by our tests.", "With spin–orbit coupling a gap in r²SCAN+rVV10 is usually too narrow, so it needn't be nearer the real one than the gap without."], "structure": {"cell": {"a": 4.95, "c": 24.321}, "sites": [["Ra", "6c", 0, 0, 0.2451], ["Te", "3a", 0, 0, 0], ["Se", "3b", 0, 0, 0.5]], "relaxed_in": "r²SCAN+rVV10", "starting_structure": "a guess, made by putting other elements into another crystal's structure, with its cell estimated from like compounds, by learned potentials and a fit to DFT's volumes"}, "values": {"electron_mass_mₑ": 0.42, "electron_density_of_states_mass_mₑ": 1.0, "effective_density_of_conduction_states_at_300_K_per_cm3": 2.6e+19, "conduction_bottom_at": "zone-boundary point k = (0, 0.5, 1)", "distance_to_the_next_conduction_band_eV": 2.24, "hole_mass_mₑ": 0.95, "hole_masses_by_direction_mₑ": {"in the ab plane": 0.87, "along c": 1.2}, "hole_density_of_states_mass_mₑ": 1.7, "effective_density_of_valence_states_at_300_K_per_cm3": 5.7e+19, "valence_top_at": "Γ", "distance_to_the_next_valence_band_eV": 0.0}, "ground_state": {"method": "r²SCAN+rVV10", "program": "dft", "energy_above_hull_meV_per_atom": 11, "magnetic_order": "none"}, "notes_on_the_results": {"notes": ["Two bands meet at the valence top, to within 5 meV."]}, "run_times": {"this_property": ["r²SCAN+rVV10 single point with band energies (4 atoms, 64 k-points, bands at 42 k-points): 20 s on 4 vCPUs (Intel Xeon).", "r²SCAN+rVV10 single point with band energies, 5 runs (4 atoms, 64 k-points): from 6 s (bands at 230 k-points) to 20 s (bands at 320 k-points) on 16 vCPUs, summing to 72 s.", "BoltzTraP2, band interpolation and Boltzmann transport (4 atoms, 4 bands, 721 irreducible k-points): 24 s on 4 vCPUs (Intel Xeon).", "Together these used 22 vCPU-minutes."]}}